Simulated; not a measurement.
{"material": "Ibam SiS₂(010) on I4₁/amd ScVO₄(101)", "family": "junctions of semiconductors and insulators", "design": {"substrate": "ScVO4", "film": "SiS2", "fit": 1}, "method": "One abrupt interface between two stoichiometric slabs in vacuum, at 0 K, with the film strained to the substrate. Indices are on the axes of each space group's standard setting. Each crystal was relaxed beforehand in r²SCAN+rVV10 in VASP. The learned potential PET-MAD ranked its faces and endings, and with D3 chose the arrangement, and but for magnetic metals and some other magnets set the film's thinning and inner displacements and each slab's far face, which DFT holds as they are. r²SCAN+rVV10 in our DFT code (PAW, 480 eV, dipole correction) relaxed up to 6 Å on each side of the interface, and the same atoms of each slab alone, for up to three pairs of endings. The values are those of the pair with the highest work of separation less the cost of its two cuts, which is the potential's less what the bare slabs gain in DFT. Band edges are those of the unstrained bulk crystals in HSE06, plus any spin–orbit shift from r²SCAN in VASP, lined up by the atoms' potentials in each slab's middle, and followed to the interface along any field there.", "check_against_measurements": {"summary": "The valence offsets were compared with published measurements on 103 pairs, whatever face was measured, and the conduction offsets on 40, many of them derived from measured gaps. They were 0.91 and 0.93 eV off (root mean square). Half of the valence offsets were within 0.38 eV, but 19 missed by over 1 eV, and the worst by 3.9 eV. Sorted afterwards, those with a face that is said to be made neutral by a partly filled plane, or with a warning of a field, did no better than predicting no change, and those with a gap of over 6 eV were about 1.2 eV off. The work and the dipole are unchecked. About a fifth of the library was added after this comparison: most of its magnets, ordered alloys and semimetals, every crystal of over 24 atoms, and those with Pr, Nd or a noble gas.", "properties": {"valence offset": {"bar": "missed, with a mean error in a change of 0.92 eV, against a bar of 0.35 and 1.76 for predicting no change", "least_change_taken_as_resolved": "0.95 eV"}, "conduction offset": {"bar": "missed, with a mean error in a change of 0.70 eV, against a bar of 0.35 and 1.42 for predicting no change", "least_change_taken_as_resolved": "0.95 eV"}}}, "known_limit": "Our DFT code often warns that a k-mesh, which is shifted off Γ, lacks the crystal's symmetry. For 107 bulk crystals with that warning, the HSE06 gaps were within 0.1 eV of VASP's. Its effect on the slabs is untested.", "warnings": ["Nothing tests how far the two crystals would react in time, or whether this interface could be grown. Other faces, endings or oxygen contents can give very different values."], "substrate": {"formula": "ScVO4", "space_group": "I4_1/amd", "lattice_lengths_A": [6.775, 6.775, 6.118], "face": "(101)", "cells_in_the_ending": 1, "outer_planes_before_relaxing": "Sc, O₃ at 0.4 Å, VO at 1.1 Å, VO at 2.3 Å", "on_the_relaxed_bare_face": "each element's outermost atom lies at a depth of 0.0 Å for O, 0.2 Å for Sc and 0.8 Å for V", "hse06_gap_eV": 4.14, "r2scan_rvv10_gap_without_spin_orbit_coupling_eV": 2.99, "spin_orbit_coupling_included": false, "bare_ionisation_energy_eV": 7.4, "bare_electron_affinity_eV": 3.26}, "film": {"formula": "SiS2", "space_group": "Ibam", "lattice_lengths_A": [5.58, 9.494, 5.525], "face": "(010)", "cells_in_the_ending": 1, "outer_planes_before_relaxing": "S₂, Si₂ at 1.1 Å, S₂ at 2.3 Å", "on_the_relaxed_bare_face": "each element's outermost atom lies at a depth of 0.0 Å for S and 1.2 Å for Si", "note": "The lattice lengths are the unstrained crystal's, and the bare levels the strained film's.", "hse06_gap_eV": 3.88, "r2scan_rvv10_gap_without_spin_orbit_coupling_eV": 3.13, "spin_orbit_coupling_included": false, "bare_ionisation_energy_eV": 6.85, "bare_electron_affinity_eV": 2.98}, "fit": "3 cells of SiS₂(010) on 3 of ScVO₄(101), with [100] along [1-1-1], in 92.8 Å² and 216 atoms; the film is strained by +3.0% and −2.6% in the plane and −0.5% along its normal", "values": {"valence_offset_eV": 0.3, "conduction_offset_eV": 0.03, "work_of_separation_J_per_m2": 0.29, "shortest_distance_across_A": 2.87, "interface_dipole_eV": -0.25, "alignment": "between types I and II, as the two conduction edges are nearly level"}, "standard_errors": {}, "definitions": {"valence_offset_eV": "The film's valence edge less the substrate's.", "conduction_offset_eV": "The film's conduction edge less the substrate's.", "work_of_separation_J_per_m2": "The energy to part the interface into two relaxed slabs, with the film still strained.", "shortest_distance_across_A": "The shortest distance between an atom of the substrate and one of the film.", "interface_dipole_eV": "How far joining raises the film's levels against the substrate's, from where a common vacuum level puts them."}, "search": ["the learned potential PET-MAD, with D3's dispersion, relaxed 32 placings, and has a work of separation of 0.31 J/m² for this one", "ScVO₄ ends, before relaxing and in one cell of its face, in Sc, O₃ at 0.4 Å, VO at 1.1 Å, VO at 2.3 Å", "SiS₂ ends, before relaxing and in one cell of its face, in S₂, Si₂ at 1.1 Å, S₂ at 2.3 Å"], "other_endings": [], "bonding": "shortest distance across 2.87 Å (S–Sc, the film's atom first); contacts within 1.17 times their covalent radii and 0.7 Å of both atoms' shortest: S–Sc 3.2 per nm² at 2.87–3.19 Å", "structure": {"cell_A": [[5.684, 0.0, 0.0], [-0.746, 16.321, 0.0], [0.0, 0.0, 50.4]], "symbols": "Sc O O O O V V O O O O Sc Sc O O O O V V O O O O Sc Sc O O O O V V O O O O Sc Sc O O O O V V O O O O Sc Sc O O O O V V O O O O Sc Sc O O O O V V O O O O Sc Sc O O O O V V O O O O Sc Sc O O O O V V O O O O Sc Sc O O O O V V O O O O Sc Sc O O O O V V O O O O Sc Sc O O O O V V O O O O Sc Sc O O O O V V O O O O Sc S S Si Si S S S S Si Si S S S S Si Si S S S S Si Si S S S S Si Si S S S S Si Si S S S S Si Si S S S S Si Si S S S S Si Si S S S S Si Si S S S S Si Si S S S S Si Si S S", "substrate_atoms": 144, "positions_from_the_learned_potential_A": [[1.3, 0.97, 7.52], [5.57, 2.42, 7.28], [3.92, 4.63, 7.28], [1.24, 5.14, 7.79], [2.87, 2.13, 7.98], [4.25, 3.16, 8.05], [1.34, 5.21, 9.44], [1.1, 0.82, 9.53], [4.39, 3.26, 9.78], [3.98, 0.38, 10.19], [1.52, 3.7, 10.19], [2.61, 1.94, 10.5], [5.36, 3.98, 11.61], [2.27, 0.04, 11.98], [0.7, 2.16, 11.98], [3.55, 2.64, 12.21], [1.18, 5.09, 12.69], [0.9, 0.67, 12.76], [3.74, 2.78, 13.9], [5.11, 3.79, 13.96], [1.09, 0.81, 14.45], [2.37, 3.39, 14.71], [3.93, 1.29, 14.71], [0.9, 4.89, 15.03], [2.1, 1.56, 16.17], [0.62, 3.05, 16.49], [4.75, 5.15, 16.49], [0.26, 0.19, 16.75], [3.57, 2.65, 17.23], [4.94, 3.67, 17.3], [0.45, 0.33, 18.44], [1.82, 1.35, 18.5], [5.11, 3.78, 19.0], [4.75, 0.95, 19.22], [2.28, 4.28, 19.22], [3.33, 2.46, 19.62], [0.41, 4.54, 20.66], [3.06, 0.66, 21.03], [1.48, 2.77, 21.05], [4.33, 3.26, 21.38], [0.27, 0.19, 21.65], [1.66, 1.25, 21.8], [4.44, 3.32, 23.11], [0.12, 4.34, 23.33], [1.72, 1.29, 23.45], [3.08, 3.99, 23.86], [4.72, 1.79, 23.78], [5.67, 0.01, 23.68], [2.95, 6.41, 7.52], [1.53, 7.86, 7.28], [-0.12, 10.07, 7.28], [2.88, 10.58, 7.79], [4.52, 7.57, 7.98], [0.21, 8.6, 8.05], [2.98, 10.65, 9.44], [2.74, 6.26, 9.53], [0.35, 8.7, 9.78], [-0.06, 5.82, 10.19], [3.16, 9.14, 10.19], [4.25, 7.38, 10.5], [1.33, 9.42, 11.61], [3.92, 5.48, 11.98], [2.35, 7.6, 11.98], [5.2, 8.08, 12.21], [2.82, 10.53, 12.69], [2.55, 6.11, 12.76], [-0.3, 8.22, 13.9], [1.07, 9.23, 13.96], [2.74, 6.25, 14.45], [4.02, 8.83, 14.71], [-0.1, 6.73, 14.71], [2.55, 10.33, 15.03], [3.74, 7.0, 16.17], [2.27, 8.49, 16.49], [0.71, 10.59, 16.49], [1.9, 5.63, 16.75], [5.22, 8.09, 17.23], [0.9, 9.11, 17.3], [2.1, 5.77, 18.44], [3.46, 6.79, 18.5], [1.06, 9.22, 19.0], [0.72, 6.38, 19.22], [3.93, 9.72, 19.21], [4.96, 7.9, 19.6], [2.04, 9.96, 20.7], [4.69, 6.07, 21.01], [3.12, 8.18, 21.01], [0.24, 8.6, 21.41], [1.9, 5.64, 21.7], [3.3, 6.68, 21.78], [0.41, 8.74, 23.13], [1.8, 9.77, 23.13], [3.43, 6.76, 23.43], [4.8, 9.51, 23.9], [0.74, 7.29, 23.94], [1.71, 5.49, 23.75], [4.6, 11.85, 7.52], [3.18, 13.3, 7.28], [1.53, 15.51, 7.28], [4.53, 16.02, 7.79], [0.48, 13.01, 7.98], [1.86, 14.04, 8.05], [4.63, 16.09, 9.44], [4.39, 11.7, 9.53], [2.0, 14.14, 9.78], [1.59, 11.26, 10.19], [4.81, 14.58, 10.19], [0.22, 12.82, 10.5], [2.97, 14.86, 11.61], [-0.12, 10.92, 11.98], [3.99, 13.04, 11.98], [1.16, 13.52, 12.21], [4.47, 15.97, 12.69], [4.19, 11.55, 12.76], [1.35, 13.66, 13.9], [2.72, 14.67, 13.96], [4.38, 11.69, 14.45], [-0.02, 14.27, 14.71], [1.54, 12.17, 14.71], [4.19, 15.77, 15.03], [-0.3, 12.44, 16.17], [3.91, 13.93, 16.49], [2.35, 16.03, 16.49], [3.55, 11.07, 16.75], [1.18, 13.53, 17.23], [2.55, 14.55, 17.3], [3.74, 11.21, 18.44], [5.11, 12.23, 18.5], [2.7, 14.67, 19.0], [2.37, 11.83, 19.21], [-0.11, 15.16, 19.21], [0.91, 13.33, 19.57], [3.68, 15.41, 20.7], [0.64, 11.5, 21.0], [4.73, 13.61, 20.98], [1.81, 14.05, 21.39], [3.55, 11.08, 21.66], [4.94, 12.12, 21.76], [2.0, 14.17, 23.09], [3.41, 15.18, 23.06], [5.03, 12.22, 23.41], [0.71, 14.92, 23.91], [2.34, 12.72, 23.88], [3.34, 10.93, 23.71], [2.21, 2.8, 43.12], [-0.23, 5.42, 43.12], [0.87, 6.83, 41.97], [0.99, 4.11, 41.97], [-0.11, 2.7, 40.83], [2.1, 5.52, 40.82], [4.95, 5.52, 38.29], [2.72, 2.71, 38.29], [3.83, 4.11, 37.15], [3.71, 6.83, 37.17], [2.59, 5.43, 36.03], [5.08, 2.8, 36.03], [2.23, 2.8, 33.57], [5.43, 5.43, 33.56], [0.87, 6.83, 32.43], [0.99, 4.11, 32.44], [-0.12, 2.71, 31.3], [2.11, 5.52, 31.31], [4.71, 5.5, 28.97], [2.86, 2.38, 28.61], [3.82, 4.04, 27.71], [3.52, 6.79, 27.78], [2.39, 5.32, 26.73], [4.65, 8.07, 26.53], [1.96, 8.24, 43.12], [-0.48, 10.86, 43.12], [0.62, 12.27, 41.97], [0.74, 9.55, 41.97], [-0.36, 8.14, 40.83], [1.85, 10.96, 40.82], [4.7, 10.96, 38.29], [2.47, 8.15, 38.29], [3.59, 9.55, 37.15], [3.46, 12.27, 37.17], [2.35, 10.87, 36.03], [4.83, 8.24, 36.03], [1.98, 8.24, 33.57], [5.19, 10.87, 33.56], [0.62, 12.27, 32.43], [0.74, 9.55, 32.44], [-0.37, 8.15, 31.3], [1.86, 10.96, 31.31], [4.7, 10.88, 28.77], [2.32, 8.21, 28.82], [3.56, 9.48, 27.64], [3.66, 12.26, 27.53], [2.44, 10.86, 26.43], [4.95, 13.49, 26.39], [1.72, 13.68, 43.12], [-0.72, 16.3, 43.12], [1.12, 1.39, 41.97], [0.49, 14.99, 41.97], [-0.61, 13.58, 40.83], [2.34, 0.08, 40.82], [5.2, 0.08, 38.29], [2.22, 13.59, 38.29], [3.34, 14.99, 37.15], [3.96, 1.39, 37.17], [2.1, 16.31, 36.03], [4.58, 13.68, 36.03], [1.73, 13.68, 33.57], [4.94, 16.31, 33.56], [1.12, 1.39, 32.43], [0.5, 14.99, 32.44], [-0.62, 13.59, 31.3], [2.36, 0.08, 31.31], [5.6, 0.05, 28.61], [2.48, 13.71, 28.54], [3.8, 14.95, 27.41], [4.37, 1.38, 27.46], [2.87, 16.3, 26.03], [5.32, 3.05, 26.58]], "relaxed_positions_A": [[1.3, 0.97, 7.52], [5.57, 2.42, 7.28], [3.92, 4.63, 7.28], [1.24, 5.14, 7.79], [2.87, 2.13, 7.98], [4.25, 3.16, 8.05], [1.34, 5.21, 9.44], [1.1, 0.82, 9.53], [4.39, 3.26, 9.78], [3.98, 0.38, 10.19], [1.52, 3.7, 10.19], [2.61, 1.94, 10.5], [5.36, 3.98, 11.61], [2.27, 0.04, 11.98], [0.7, 2.16, 11.98], [3.55, 2.64, 12.21], [1.18, 5.09, 12.69], [0.9, 0.67, 12.76], [3.74, 2.78, 13.9], [5.11, 3.79, 13.96], [1.09, 0.81, 14.45], [2.37, 3.39, 14.71], [3.93, 1.29, 14.71], [0.9, 4.89, 15.03], [2.1, 1.56, 16.17], [0.62, 3.05, 16.49], [4.75, 5.15, 16.49], [0.26, 0.19, 16.75], [3.57, 2.65, 17.23], [4.94, 3.67, 17.3], [0.45, 0.33, 18.44], [1.82, 1.35, 18.5], [5.11, 3.79, 19.0], [4.75, 0.95, 19.22], [2.28, 4.28, 19.22], [3.32, 2.46, 19.61], [0.41, 4.53, 20.65], [3.06, 0.65, 21.03], [1.48, 2.77, 21.04], [4.32, 3.24, 21.39], [0.27, 0.19, 21.65], [1.66, 1.25, 21.79], [4.44, 3.31, 23.12], [0.12, 4.34, 23.32], [1.72, 1.29, 23.45], [3.07, 3.98, 23.86], [4.71, 1.78, 23.79], [5.69, 0.01, 23.67], [2.95, 6.41, 7.52], [1.53, 7.86, 7.28], [-0.12, 10.07, 7.28], [2.88, 10.58, 7.79], [4.52, 7.57, 7.98], [0.21, 8.6, 8.05], [2.98, 10.65, 9.44], [2.74, 6.26, 9.53], [0.35, 8.7, 9.78], [-0.06, 5.82, 10.19], [3.16, 9.14, 10.19], [4.25, 7.38, 10.5], [1.33, 9.42, 11.61], [3.92, 5.48, 11.98], [2.35, 7.6, 11.98], [5.2, 8.08, 12.21], [2.82, 10.53, 12.69], [2.55, 6.11, 12.76], [-0.3, 8.22, 13.9], [1.07, 9.23, 13.96], [2.74, 6.25, 14.45], [4.02, 8.83, 14.71], [-0.1, 6.73, 14.71], [2.55, 10.33, 15.03], [3.74, 7.0, 16.17], [2.27, 8.49, 16.49], [0.71, 10.59, 16.49], [1.9, 5.63, 16.75], [5.22, 8.09, 17.23], [0.9, 9.11, 17.3], [2.1, 5.77, 18.44], [3.46, 6.79, 18.5], [1.06, 9.22, 19.01], [0.72, 6.38, 19.22], [3.93, 9.72, 19.22], [4.95, 7.9, 19.6], [2.04, 9.95, 20.69], [4.69, 6.06, 21.01], [3.12, 8.18, 21.02], [0.24, 8.6, 21.41], [1.89, 5.64, 21.7], [3.3, 6.67, 21.78], [0.41, 8.74, 23.13], [1.8, 9.76, 23.15], [3.43, 6.75, 23.43], [4.79, 9.5, 23.9], [0.74, 7.28, 23.94], [1.71, 5.48, 23.74], [4.6, 11.85, 7.52], [3.18, 13.3, 7.28], [1.53, 15.51, 7.28], [4.53, 16.02, 7.79], [0.48, 13.01, 7.98], [1.86, 14.04, 8.05], [4.63, 16.09, 9.44], [4.39, 11.7, 9.53], [2.0, 14.14, 9.78], [1.59, 11.26, 10.19], [4.81, 14.58, 10.19], [0.22, 12.82, 10.5], [2.97, 14.86, 11.61], [-0.12, 10.92, 11.98], [3.99, 13.04, 11.98], [1.16, 13.52, 12.21], [4.47, 15.97, 12.69], [4.19, 11.55, 12.76], [1.35, 13.66, 13.9], [2.72, 14.67, 13.96], [4.38, 11.69, 14.45], [-0.02, 14.27, 14.71], [1.54, 12.17, 14.71], [4.19, 15.77, 15.03], [-0.3, 12.44, 16.17], [3.91, 13.93, 16.49], [2.35, 16.03, 16.49], [3.55, 11.07, 16.75], [1.18, 13.53, 17.23], [2.55, 14.55, 17.3], [3.74, 11.21, 18.44], [5.11, 12.23, 18.5], [2.7, 14.67, 19.0], [2.36, 11.83, 19.21], [-0.11, 15.16, 19.21], [0.91, 13.33, 19.58], [3.68, 15.4, 20.68], [0.65, 11.49, 21.0], [4.73, 13.61, 20.98], [1.81, 14.04, 21.39], [3.54, 11.07, 21.66], [4.94, 12.11, 21.75], [2.0, 14.17, 23.09], [3.41, 15.18, 23.08], [5.04, 12.21, 23.41], [0.71, 14.92, 23.9], [2.34, 12.71, 23.88], [3.34, 10.93, 23.7], [2.22, 2.78, 43.07], [-0.22, 5.4, 43.08], [0.88, 6.81, 41.92], [1.0, 4.09, 41.92], [-0.11, 2.68, 40.78], [2.1, 5.5, 40.78], [4.95, 5.5, 38.25], [2.72, 2.69, 38.24], [3.84, 4.09, 37.11], [3.72, 6.81, 37.12], [2.6, 5.41, 35.99], [5.08, 2.78, 35.99], [2.24, 2.78, 33.52], [5.44, 5.41, 33.52], [0.88, 6.81, 32.38], [1.0, 4.09, 32.4], [-0.12, 2.69, 31.26], [2.12, 5.5, 31.26], [4.74, 5.5, 28.95], [2.86, 2.39, 28.61], [3.83, 4.04, 27.7], [3.54, 6.8, 27.77], [2.41, 5.32, 26.71], [4.68, 8.07, 26.52], [1.97, 8.23, 43.07], [-0.47, 10.84, 43.08], [0.63, 12.25, 41.92], [0.75, 9.53, 41.92], [-0.35, 8.12, 40.78], [1.85, 10.94, 40.78], [4.71, 10.94, 38.25], [2.48, 8.13, 38.24], [3.59, 9.53, 37.11], [3.47, 12.25, 37.12], [2.35, 10.85, 35.99], [4.84, 8.22, 35.99], [1.99, 8.22, 33.52], [5.19, 10.85, 33.52], [0.63, 12.25, 32.38], [0.75, 9.53, 32.4], [-0.37, 8.13, 31.26], [1.87, 10.94, 31.26], [4.71, 10.88, 28.76], [2.33, 8.21, 28.81], [3.57, 9.48, 27.63], [3.65, 12.26, 27.54], [2.44, 10.86, 26.42], [4.94, 13.5, 26.4], [1.72, 13.67, 43.07], [-0.72, 16.28, 43.08], [1.12, 1.37, 41.92], [0.5, 14.97, 41.92], [-0.6, 13.56, 40.78], [2.35, 0.06, 40.78], [5.2, 0.06, 38.25], [2.23, 13.57, 38.24], [3.34, 14.97, 37.11], [3.97, 1.37, 37.12], [2.1, 16.29, 35.99], [4.59, 13.66, 35.99], [1.74, 13.66, 33.52], [4.94, 16.29, 33.52], [1.12, 1.37, 32.38], [0.5, 14.97, 32.4], [-0.61, 13.57, 31.26], [2.37, 0.06, 31.26], [5.58, 0.06, 28.6], [2.47, 13.71, 28.55], [3.78, 14.96, 27.41], [4.35, 1.38, 27.46], [2.82, 16.3, 26.05], [5.32, 3.04, 26.58]], "largest_force_eV_per_A": 0.043}, "run_times": ["structure search with the learned potential PET-MAD and D3 (216 atoms): 643 s on 16 vCPUs (AMD EPYC).", "r²SCAN+rVV10 potentials and edges of a bulk crystal in our DFT code, 2 runs (6 to 12 atoms): 4 to 7 s each on 16 vCPUs (AMD EPYC).", "HSE06 band edges of a bulk crystal in our DFT code, 2 runs (6 to 12 atoms): 7 to 10 s each on 16 vCPUs (AMD EPYC).", "r²SCAN+rVV10 relaxation of a slab in our DFT code, 3 runs (72 to 216 atoms): 58 to 655 s each on 16 vCPUs (Intel Xeon).", "r²SCAN+rVV10 single point of a slab in our DFT code, 3 runs (72 to 216 atoms): 26 to 447 s each on 16 vCPUs (Intel Xeon)."]}